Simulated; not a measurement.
{"property": "ideal compressive strength", "host": "TiSi2", "host_structure": "C54", "load": "compression along [1 0 0]", "series": ["Ideal strengths of C54 TiSi2", "The ideal strength of C54 crystals in compression along [1 0 0]"], "definition": "The crystal is shortened along [1 0 0], which is z, with its atoms and the other five stresses relaxed. The stress and strain along z count as positive in compression. The x axis is along [0 1 0]. The ideal strength is the first peak of the true stress against the engineering strain, along a path that keeps the cell's periodicity and the symmetry that the load leaves. It is an upper bound for a crystal with no defects, and real ones usually fail far below it.", "method": "r²SCAN, PBEsol and RPBE each relaxed the crystal and followed its own path, in VASP 6.6.1 (a patched build), in a cell of 6 atoms with 1,000 k-points and Methfessel–Paxton smearing of 0.2 eV. All values are from plane waves to 600 eV and the PAW datasets Ti_sv_GW and Si. Stresses were corrected for the basis's Pulay stress. An optimiser of ours relaxed whatever the load's symmetry leaves free, until what was left should change the stress by about 1% or 0.02 GPa, though a point, even the peak, can be some 6% high where the crystal is about to give way. The highest point was then nudged, within that symmetry, and relaxed again more tightly. A fall of under 2% or 0.12 GPa isn't counted as a peak. The peak is the highest calculated point, so its strain can be off by half a step, and its stress can be about 2% low. The runs had no spin, and at the highest stress a start from parallel moments found no lower state. r²SCAN's path was tested near its highest stress, and further back if it was unstable there. The test took the phonons by finite displacements (Phonopy), at the 6 wavevectors of a supercell of 36 atoms with 125 k-points, and long waves in every direction from the elastic constants under that stress. It misses instabilities at other wavevectors, and any that has healed by that strain. Wavevectors are in the conventional cell's reciprocal vectors. A long wave's stiffness isn't given where a phonon at Γ is imaginary. There is no spin–orbit coupling, zero-point motion or temperature.", "known_errors": "Values of this sort haven't been checked against measurements. In a sample of cases, a finer k-mesh with less smearing moved most peaks by under 1%, but several metals' by up to 7%. Where a curve pauses, the mesh can also decide whether that pause counts as the first peak, and so change the value severalfold. Single points in a second code, our DFT code, on the same structures gave most peak stresses within 2%, and all over 1 GPa within 6%. A metal's first slope is less certain than its peak. ", "peak_stress_GPa": {"r2SCAN": 81.5, "PBEsol": 76.8, "RPBE": 70.3}, "agreement": "The methods span 11.2 GPa, or 15% of their mean size.", "strain_at_the_peak_percent": {"r2SCAN": 14.8, "PBEsol": 14.5, "RPBE": 14.5}, "how_the_path_ends": {"r2SCAN and RPBE": "The stress passes through a smooth peak.", "PBEsol": "The stress falls steeply or the crystal gives way between the peak and a strain of 14.8%."}, "earlier_instability": "In r²SCAN the path becomes unstable at about 11.9% strain and 62.3 GPa, which is 76% of its highest stress, by a soft phonon at q = (1, 0, 0). Beyond that the crystal would leave this path. It may fail there, or turn into a less symmetric form that carries more, which wasn't followed.", "peak_stress_over_modulus_under_this_load_r2SCAN": 0.25, "unstrained_crystal": {"space_group": "Fddd (70)", "conventional_cell_to_which_the_indices_refer": {"r2SCAN": {"a_ang": 8.234, "b_ang": 4.782, "c_ang": 8.514}, "PBEsol": {"a_ang": 8.185, "b_ang": 4.764, "c_ang": 8.499}, "RPBE": {"a_ang": 8.318, "b_ang": 4.834, "c_ang": 8.601}}, "modulus_under_this_load_from_the_elastic_constants_r2SCAN_GPa": 326, "the_same_from_a_parabola_through_the_path's_first_three_points_r2SCAN_GPa": 326, "structure_r2SCAN": {"cell_ang": [[0.0, -4.257, 4.117], [2.391, -4.257, 0.0], [2.391, 0.0, 4.117]], "atoms_ang": ["Ti 0.000 0.000 0.000", "Ti 3.586 -6.386 6.176", "Si 2.391 -4.257 2.778", "Si 2.391 -4.257 5.456", "Si 1.195 -2.129 3.397", "Si 1.195 -2.129 0.720"]}}, "path_r2SCAN": {"columns": ["strain_percent", "stress_GPa", "energy_meV_per_atom", "volume_change_percent", "strain_along_x_percent", "strain_along_y_percent", "the_Si–Si_bond_that_stretches_most_ang"], "rows": ["0.0 | 0.0 | 0.0 | 0.0 | 0.0 | 0.0 | 2.519", "0.8 | 2.7 | 0.9 | -0.7 | 0.0 | 0.0 | 2.518", "2.0 | 7.1 | 6.0 | -1.8 | 0.1 | 0.1 | 2.518", "4.0 | 15.5 | 25.5 | -3.6 | 0.3 | 0.2 | 2.519", "6.0 | 25.3 | 61.1 | -5.3 | 0.4 | 0.4 | 2.519", "8.0 | 36.5 | 115.2 | -7.1 | 0.5 | 0.5 | 2.519", "10.0 | 49.0 | 190.4 | -8.6 | 0.7 | 0.9 | 2.523", "12.0 | 63.1 | 289.7 | -10.0 | 0.9 | 1.3 | 2.53", "14.0 | 77.8 | 415.8 | -11.2 | 1.3 | 1.9 | 2.54", "14.8 | 81.5 | 473.4 | -11.2 | 1.6 | 2.6 | 2.552", "15.0 | 81.3 | 488.3 | -11.1 | 1.6 | 3.0 | 2.559"]}, "tests_of_stability_r2SCAN": {"columns": ["strain_percent", "lowest_phonon", "stiffness_of_the_softest_long_wave_GPa"], "rows": ["10.0 | 2.74 THz at q = (1, 0, 0) | 34.8", "12.0 | 0.69i THz at q = (1, 0, 0) | 7.4", "14.0 | 3.69i THz at q = (1, 0, 0) | -37.1", "14.8 | 4.77i THz at q = (1, 0, 0) | –"]}, "path_PBEsol_strain_percent_and_stress_GPa": "0.0 0.0; 0.8 2.76; 2.0 7.25; 4.0 15.8; 6.0 25.8; 8.0 36.9; 10.0 49.5; 12.0 63.5; 14.0 76.4; 14.5 76.8; 14.8 70.4", "path_RPBE_strain_percent_and_stress_GPa": "0.0 0.01; 0.8 2.44; 2.0 6.41; 4.0 14.0; 6.0 22.8; 8.0 32.8; 10.0 44.0; 12.0 56.5; 14.0 69.1; 14.5 70.3; 14.8 69.2; 15.0 65.0; 16.0 45.0", "at_the_highest_stress_r2SCAN": {"space_group": "Fddd (70)", "stresses_xx_yy_zz_yz_xz_xy_GPa_tension_positive": [-0.05, -0.02, -81.5, 0.0, 0.0, 0.0], "bonds_in_the_cell_with_their_lengths_unstrained_and_here_ang": ["4 Si–Si: 2.52 to 2.55", "8 Ti–Si: 2.55 to 2.57", "8 Ti–Si: 2.74 to 2.68", "4 Si–Si: 2.79 to 2.72", "4 Ti–Si: 2.78 to 2.37", "2 Si–Si: 2.68 to 2.27"], "structure": {"cell_ang": [[0.0, -4.369, 3.508], [2.428, -4.369, 0.0], [2.428, 0.0, 3.508]], "atoms_ang": ["Ti 0.000 0.000 0.000", "Ti 3.642 -6.553 5.262", "Si 2.428 -4.369 2.372", "Si 2.428 -4.369 4.644", "Si 1.214 -2.184 2.890", "Si 1.214 -2.184 0.618"]}}, "run_times": ["r²SCAN relaxation of the crystal, in VASP (6 atoms): 535 s on 32 vCPUs (AMD EPYC).", "r²SCAN relaxations along the path, in VASP, 2 runs (6 atoms): 204 to 1,230 s each on 32 vCPUs (AMD EPYC).", "r²SCAN single point at the peak, and a trial of moments, in VASP (6 atoms): 187 s on 32 vCPUs (AMD EPYC).", "r²SCAN phonons and stiffness of the unstrained crystal, in VASP (36 atoms): 5,038 s on 32 vCPUs (AMD EPYC).", "r²SCAN phonons and stiffness of the strained crystal, in VASP, 4 runs (36 atoms): 5,518 to 6,829 s each on 32 vCPUs (AMD EPYC).", "PBEsol relaxation of the crystal, in VASP (6 atoms): 117 s on 32 vCPUs (AMD EPYC).", "PBEsol relaxations along the path, in VASP (6 atoms): 878 s on 32 vCPUs (AMD EPYC).", "RPBE relaxation of the crystal, in VASP (6 atoms): 116 s on 32 vCPUs (Intel Xeon).", "RPBE relaxations along the path, in VASP (6 atoms): 938 s on 32 vCPUs (AMD EPYC)."]}